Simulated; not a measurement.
{"series": "Guests on sites of Al at the inversion domain boundary of the type IDB* on (1 0 -1 0) in wurtzite AlN", "what_changes": "the guest", "about": "These values are gathered from the members' own records, and the series may have further members that aren't given here. A pair of members is compared in the methods that have both. The methods disagree on it if two put it in opposite orders, each by more than any stated margin, and it's otherwise too close to tell if one is within that margin. Signs are counted likewise. A percentage is null where the mean size is within the margin. Agreement between methods doesn't show that they're right.", "quantities": [{"quantity": "the segregation energy on the site nearest the fault's middle, in eV", "methods_and_checks": ["Each energy is against a site far from the fault, and is negative where the fault binds the guest. r²SCAN relaxed a member in our DFT code, with plane waves and PAW, and any other functional is a single point on that structure, scaled to its own volume but for HSE06 and TASK. No segregation energy has been checked against a measurement."], "members": [{"member": "Be on a site of Al, at a charge of −1", "r2SCAN": -0.158, "HSE06": -0.156, "PBEsol": -0.143}, {"member": "B on a site of Al, neutral", "r2SCAN": -0.166, "HSE06": -0.169, "PBEsol": -0.146}, {"member": "C on a site of Al, at a charge of +1", "r2SCAN": -0.169, "HSE06": -0.182, "PBEsol": -0.152}, {"member": "Mg on a site of Al, at a charge of −1", "r2SCAN": -0.076, "HSE06": -0.077, "PBEsol": -0.081}, {"member": "Si on a site of Al, at a charge of +1", "r2SCAN": 0.035, "HSE06": 0.034, "PBEsol": 0.038, "r2SCAN in VASP": 0.038}, {"member": "Ca on a site of Al, at a charge of −1", "r2SCAN": -0.128, "HSE06": -0.13, "PBEsol": -0.144}, {"member": "Sc on a site of Al, neutral", "r2SCAN": -0.072, "HSE06": -0.074, "PBEsol": -0.084}, {"member": "Ti on a site of Al, at a charge of +1", "r2SCAN": -0.028, "HSE06": -0.031, "PBEsol": -0.041}, {"member": "Mn on a site of Al, at a charge of −1", "r2SCAN": -0.035, "HSE06": -0.04, "PBEsol": -0.037}, {"member": "Fe on a site of Al, neutral", "r2SCAN": -0.021, "HSE06": -0.019, "PBEsol": -0.03}, {"member": "Zn on a site of Al, at a charge of −1", "r2SCAN": -0.045, "HSE06": -0.048, "PBEsol": -0.049}, {"member": "Ga on a site of Al, neutral", "r2SCAN": 0.048, "HSE06": 0.046, "PBEsol": 0.042, "r2SCAN in VASP": 0.052}, {"member": "Ge on a site of Al, at a charge of +1", "r2SCAN": 0.113, "HSE06": 0.109, "PBEsol": 0.103}, {"member": "As on a site of Al, neutral", "note": "The guest or a neighbour lies off its site at the reference, and that form feels its images.", "r2SCAN": -0.173, "HSE06": -0.185, "PBEsol": -0.217}, {"member": "Y on a site of Al, neutral", "r2SCAN": -0.055, "HSE06": -0.066, "PBEsol": -0.075}, {"member": "Zr on a site of Al, at a charge of +1", "r2SCAN": -0.012, "HSE06": -0.022, "PBEsol": -0.029}, {"member": "Cd on a site of Al, at a charge of −1", "r2SCAN": -0.008, "HSE06": -0.01, "PBEsol": -0.022}, {"member": "In on a site of Al, neutral", "r2SCAN": 0.087, "HSE06": 0.088, "PBEsol": 0.072}, {"member": "Sn on a site of Al, at a charge of +1", "r2SCAN": 0.157, "HSE06": 0.159, "PBEsol": 0.137}, {"member": "Sb on a site of Al, neutral", "note": "HSE06 gave no result, as its run crashed, or ran out of time or memory. The guest or a neighbour lies off its site at the reference, and that form feels its images."}, {"member": "Tl on a site of Al, neutral", "r2SCAN": 0.099, "HSE06": 0.1, "PBEsol": 0.078}]}, {"quantity": "the segregation energy on the next site, 1.8 Å from the fault's middle, in eV", "methods_and_checks": ["Each energy is against a site far from the fault, and is negative where the fault binds the guest. r²SCAN relaxed a member in our DFT code, with plane waves and PAW, and any other functional is a single point on that structure, scaled to its own volume but for HSE06 and TASK. No segregation energy has been checked against a measurement."], "members": [{"member": "Be on a site of Al, at a charge of −1", "r2SCAN": 0.041, "HSE06": 0.039, "PBEsol": 0.033}, {"member": "B on a site of Al, neutral", "r2SCAN": -0.091, "HSE06": -0.097, "PBEsol": -0.1}, {"member": "C on a site of Al, at a charge of +1", "HSE06": -0.188, "PBEsol": -0.189}, {"member": "Mg on a site of Al, at a charge of −1", "r2SCAN": 0.127, "HSE06": 0.125, "PBEsol": 0.119}, {"member": "Si on a site of Al, at a charge of +1", "r2SCAN": -0.096, "HSE06": -0.096, "PBEsol": -0.093, "r2SCAN in VASP": -0.087}, {"member": "Ca on a site of Al, at a charge of −1", "r2SCAN": 0.182, "HSE06": 0.175, "PBEsol": 0.159}, {"member": "Sc on a site of Al, neutral", "r2SCAN": 0.045, "HSE06": 0.037, "PBEsol": 0.029}, {"member": "Ti on a site of Al, at a charge of +1", "r2SCAN": -0.063, "HSE06": -0.072, "PBEsol": -0.073}, {"member": "Mn on a site of Al, at a charge of −1", "r2SCAN": 0.195, "HSE06": 0.186, "PBEsol": 0.184}, {"member": "Fe on a site of Al, neutral", "r2SCAN": 0.061, "HSE06": 0.05, "PBEsol": 0.053}, {"member": "Zn on a site of Al, at a charge of −1", "r2SCAN": 0.183, "HSE06": 0.176, "PBEsol": 0.17}, {"member": "Ga on a site of Al, neutral", "r2SCAN": 0.068, "HSE06": 0.063, "PBEsol": 0.062, "r2SCAN in VASP": 0.071}, {"member": "Ge on a site of Al, at a charge of +1", "r2SCAN": -0.013, "HSE06": -0.019, "PBEsol": -0.017}, {"member": "As on a site of Al, neutral", "note": "The guest or a neighbour lies off its site at the reference, and that form feels its images.", "r2SCAN": 0.113, "HSE06": 0.096, "PBEsol": 0.089}, {"member": "Y on a site of Al, neutral", "r2SCAN": 0.086, "HSE06": 0.076, "PBEsol": 0.067}, {"member": "Zr on a site of Al, at a charge of +1", "r2SCAN": -0.019, "HSE06": -0.029, "PBEsol": -0.033}, {"member": "Cd on a site of Al, at a charge of −1", "r2SCAN": 0.278, "HSE06": 0.267, "PBEsol": 0.262}, {"member": "In on a site of Al, neutral", "r2SCAN": 0.16, "HSE06": 0.15, "PBEsol": 0.15}, {"member": "Sn on a site of Al, at a charge of +1", "r2SCAN": 0.076, "HSE06": 0.067, "PBEsol": 0.069}, {"member": "Sb on a site of Al, neutral", "note": "HSE06 gave no result, as its run crashed, or ran out of time or memory. The guest or a neighbour lies off its site at the reference, and that form feels its images."}, {"member": "Tl on a site of Al, neutral", "r2SCAN": 0.236, "HSE06": 0.218, "PBEsol": 0.218}]}]}